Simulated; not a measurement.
{"series": "Adsorption of Hf(NEtMe)4 on bare silicides and aluminides", "what_changes": "the compound", "about": "These values are gathered from the members' own records, and the series may have further members that aren't given here. A pair of members is compared in the methods that have both. The methods disagree on it if two put it in opposite orders, each by more than any stated margin, and it's otherwise too close to tell if one is within that margin. Signs are counted likewise. A percentage is null where the mean size is within the margin. Agreement between methods doesn't show that they're right.", "quantities": [{"quantity": "adsorption energy, in eV", "methods_and_checks": ["Plane-wave PAW DFT, with one adsorbate in a periodic slab's cell. A learned potential proposed the poses, r²SCAN+rVV10 relaxed the best, and the other functionals took its lowest structure, which they relaxed again on metals and left as it was elsewhere, so another form may be lower in them. Each value is for the lowest structure found in which the adsorbate stays whole, counted from the clean slab and the free adsorbate, and is negative for binding. A member that reacted in every start, or in effect in its lowest structure, is missing. Reactions weren't searched for and no barrier was calculated, so a member with no remark on a lower product may be only metastable too. Members can also differ in their cell, as each one's coverage shows, and unlike surfaces in their slab's thickness and in how fully they're ended."], "members": [{"member": "bare C54-TiSi₂(001)", "note": "0.6 per nm²; N bonded to the surface's Ti at 2.11 Å; counted from another form of the clean slab, 0.09 eV below its first in r²SCAN+rVV10; counted from a metastable form of the clean slab; its class is unchecked against measurements", "r²SCAN+rVV10": -3.32, "rev-vdW-DF2": -3.07, "optB88-vdW": -3.25}, {"member": "bare CoSi₂(111), ending in a Si–Co–Si trilayer", "note": "0.9 per nm²; N bonded to the surface's Si at 1.87 Å; its class is unchecked against measurements", "r²SCAN+rVV10": -3.65, "rev-vdW-DF2": -3.08, "vdW-DF2": -1.0}, {"member": "bare NiSi(010), in the setting Pnma, whose b is the shortest axis", "note": "0.4 per nm²; N bonded to the surface's Si at 1.85 Å; counted from a metastable form of the clean slab; its class is unchecked against measurements", "r²SCAN+rVV10": -3.43, "rev-vdW-DF2": -2.91, "vdW-DF2": -1.54}], "agreement": {"margin": 0.05, "all methods": {"on_each_member's_sign": {"agree": 3, "disagree": 0}, "on_each_pair's_order": {"agree": 0, "disagree": 2, "too_close_to_tell": 1}}, "rev-vdW-DF2 against r²SCAN+rVV10": {"on_each_member's_sign": {"agree": 3, "disagree": 0}, "on_each_pair's_order": {"agree": 1, "disagree": 1, "too_close_to_tell": 1}, "mean_difference": 0.447, "mean_absolute_difference_as_percent_of_the_mean_size": 12.9, "mean_absolute_difference_in_changes_between_members_as_percent_of_their_mean_size": 97.0}, "vdW-DF2 against r²SCAN+rVV10": {"on_each_member's_sign": {"agree": 2, "disagree": 0}, "on_each_pair's_order": {"agree": 0, "disagree": 1}, "mean_difference": 2.27, "mean_absolute_difference_as_percent_of_the_mean_size": 64.1, "mean_absolute_difference_in_changes_between_members_as_percent_of_their_mean_size": 345.5}}}]}